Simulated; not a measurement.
{"film": "amorphous In–Zn oxide (In:Zn = 1:1)", "defect": "one added O", "series": "Added O atoms in amorphous In–Zn oxide (In:Zn = 1:1), from site to site", "method": "Plane-wave PAW DFT in our DFT code, at the one k-point (¼, ¼, ¼) and at the film's own fixed lattice. r²SCAN found the structures, with the middle of a smooth cutoff at 330 eV in the searches and then at 540 eV. HSE06, DD-PBE0 and HISS are single points at those structures, at 510 eV. DD-PBE0 has 1/ε∞ = 0.248 of exact exchange, by the film's calculated ε∞, and HISS is a double range-separated hybrid. An even number of electrons was relaxed without spin, and then tested for a lower magnetic state in r²SCAN, but in the hybrids only at a peroxide's saddles with a narrow gap. \"HSE06, relaxed\" is no single point, but has each structure converged again in HSE06. At each charge DFT relaxed starting structures about the site. Where a first round of those gave a form of the wanted sort, with an even number of electrons, a learned potential proposed more. The lowest form of that sort was taken, which needn't be the lowest in the cell. Where hops were searched, it then settled, step by step, into any lower minimum that it reaches with its charge kept, either over less than 0.2 eV or, if that minimum is no hop away, by a way no higher than its lowest hop. The film wasn't annealed about it. At −2 the added O is an oxide ion like the rest, and is taken to be the one that is left over when all O are matched to the perfect film's sites by the least movement. At 0 two O are bonded, as a peroxide. The first starts lay within about 3.5 Å of the chosen O, and were followed wherever they relaxed to. The charge −1, which has one hole within 4.2 Å of the added O, was searched from their forms. A single hole counts as trapped if two atoms have at least 0.45 of its spin in r²SCAN, by Hirshfeld's moments. r²SCAN tends to spread a hole, and to distort the film too little about it. It may find none where a hybrid would, and the hybrids' single points may bind one too weakly. That, or a missed form, would make the correlation energy U too low. So a hole was also relaxed in HSE06 directly, with the metals pushed back from one O near the defect, and the spin set there. It began from r²SCAN's lowest minimum, or from the form with no hole, and r²SCAN's starts may include its result. In \"HSE06, relaxed\", levels and comparisons between sites take the lower of the two forms, unless that hole went over 4.2 Å away. Where it's over 0.1 eV the lower, those comparisons leave out the other methods' values that involve this charge, as a film's means always do. They leave out those values in every method where HSE06's hole didn't stay at the defect, and r²SCAN's lies over 0.2 eV above one that spread or went elsewhere. A hop moves the defect by over 1.5 Å, or changes which anions are bonded to each other. It keeps its charge all the way, and in r²SCAN has a barrier back of at least 0.15 eV. Ways on which the charge leaves for a band weren't aimed at, and don't count. An oxide ion often moves by pushing on the next, so any O within 3 Å of it may make that move. But where the spare's own place moves no more than 1.5 Å, it's called a rearrangement, and isn't ranked among the ion's hops. A peroxide's paths were searched without spin, so a lower one on which its two holes part would be missed. A hop's barrier is r²SCAN's highest saddle over the start, with no zero-point energy or correction for images. Where it has several, those within 0.1 eV of that one were tested too, and some lower ones, as where its prefactor is large. So was every saddle at which a peroxide's bond is over 1.6 Å long, or shared with a third O, as the hybrids raise those. Its rate adds the waiting time over any of them that lengthens the wait by a quarter or more in some method. An untested one may still be the slowest. A rate is along that one way, and counts no time in any minimum but the start. A hop's end may fall further. A single hop may be undone, so these aren't the activation energies of diffusion. Climbing-image nudged elastic bands (NEBs) ran towards the likeliest neighbouring minima. A saddle was sought at each hump, and any that converged was relaxed down both sides, until saddles, or NEBs with no hump, joined the two ends, or a few rounds had run. The lowest hops found are given, with each sort of end in turn. Rates are from harmonic transition-state theory with quantum modes and no thermal expansion, times Skodje and Truhlar's tunnelling factor for a parabolic barrier. A prefactor is one saddle's rate divided by exp(−barrier/kT), so it includes the zero-point energy, which the barrier leaves out. Every method's rate has r²SCAN's prefactor, in which any other mode within 15 cm⁻¹ of zero counts as 15. The modes are the whole cell's, at the lower cutoff. Structures and charges are r²SCAN's. A way that was still unjoined after a few rounds of NEBs was dropped, unless those put it under every joined hop, in which case more were run. In, Ga and Zn count as bonded to O, F or N within 2.65, 2.35 and 2.5 Å, and to Cl within 0.35 more. Two anions are bonded within 2.1 Å, or 2.3 with Cl. A metal's count of O leaves out an added O₂. Its bond to O is broken or made if it passes that length by 0.15 Å on both sides.", "film's_making": "The film is modelled by 7 cubic, periodic and stoichiometric cells of 162 atoms, with no surface and no hydrogen of their own. A learned potential cooled each from a melt, at 10 K/ps from 1,900 to 700 K, at no pressure. 5 more of this film's cells were dropped for beginning to crystallise. r²SCAN relaxed the cells to zero pressure, though a cube keeps a shear stress of about 1 GPa, and aged them: it put a vacancy (neutral, and +2) or a proton at each O, or a hydride beside each metal atom, relaxed, undid that and relaxed again, and kept any form that was over 0.04 eV lower with no O–O or metal–metal bond. A wider search can still find lower ones. A sputtered or ALD film isn't made so, and its structure may differ.", "known_errors": "At 14 sites of seven such defects in two compositions, r²SCAN's search was repeated with about twice the starts and paths. Two, of F and Cl in an O's place, found lower starts and hadn't ended. Of the others' 14 lowest barriers, eight stayed within 0.05 eV, and six fell, by 3 to 23%, so a lower hop is often missed. Converged again in cells four times as large, in r²SCAN at the lower cutoff, 13 barriers moved by 0.06 eV (root mean square; 4% of their mean), and one of them by about 20%. Another, which moves 26 atoms, didn't converge there. At the same structures, 94 r²SCAN barriers, none of them O₂'s, differed in VASP by 0.05 eV (root mean square; 4% of their mean), and the oxide ion's by 9%. Against the RPA at the same structures, 131 barriers of F, Cl, N₂ and the oxide ion differed by 8% in r²SCAN, 4% in HSE06, 5% in DD-PBE0 and 14% in HISS (root mean squares, over their mean of 1.3 eV). But 31 of a peroxide were on average 5% under the RPA's in r²SCAN, and 28% over it in HSE06, 33% in DD-PBE0 and 55% in HISS. These defects' prefactors weren't tested, and nor was the harmonic approximation.", "lab_check": "We know of no measured barrier or rate that is surely this defect's, so these values are unchecked.", "cell": {"atoms": "In36 Zn36 O90", "side_Å": 12.82, "film's_density_g/cm³": 6.32}, "site": "cell 1, site 97, an O that was chosen at random, apart from its cell's others", "charges": [{"charge": "−2", "start": {"it_is": "an oxide ion", "its_anions": [{"atom": "O", "its_metals_(and_how_many_O_each_has)": "Zn at 1.99 Å (5 O), In at 2.14 Å (6 O), In at 2.33 Å (6 O), In at 2.40 Å (7 O)", "Bader_charge_e": -1.3}]}, "other_charges'_lowest_forms,_with_electrons_at_the_conduction_edge": {"0": {"away_Å": 5.1, "over_this_start,_with_that_move_but_no_barrier_eV": {"r²SCAN": 1.13, "HSE06": 1.36, "DD-PBE0": 1.96, "HISS": 2.07, "HSE06, relaxed": 1.4}}, "−1": {"away_Å": 0.3, "over_this_start,_with_that_move_but_no_barrier_eV": {"r²SCAN": 0.54, "HSE06": 1.13, "DD-PBE0": 1.43, "HISS": 1.7, "HSE06, relaxed": 1.08}}}, "search": "22 relaxations at neighbouring places, 14 NEBs and 19 saddles, some of which may be the same", "hops": [{"hop": "the spare oxide ion moves on", "the_spare's_place_moves,_whichever_O_takes_it,_by_Å": 4.0, "saddles_on_the_way": 3, "film's_change": {"furthest_move": "O by 1.85 Å", "move_over_0.5_Å": "4 O, 2 In and 3 Zn", "bonds_broken": "7 In–O and 5 Zn–O", "bonds_made": "5 In–O and 4 Zn–O"}, "saddle": {"its_unstable_mode_moves_most": "In", "moving_O's_metals": "Zn at 1.95 Å (4 O), Zn at 2.05 Å (5 O), In at 2.19 Å (6 O), In at 2.62 Å (6 O)", "atoms_within_3.5_Å_of_the_moving_O_xyz": "O 0.00 0.00 0.00; Zn -0.88 0.37 1.69; Zn -1.46 -0.88 -1.14; In 0.23 1.58 -1.49; Zn 2.10 1.01 1.04; In 1.75 -1.58 -1.14; O -1.84 1.00 -1.78; O -0.11 -2.32 -1.48; O 1.68 0.22 -2.33; O 0.78 1.24 2.48; O 2.94 -0.70 0.31; O 2.09 2.28 -0.52; O -2.56 1.43 1.30; O 0.74 -2.56 1.83; Zn -1.27 -2.75 1.32; O -1.55 -1.22 2.75; O -0.61 3.36 -0.63", "imaginary_wavenumber_cm⁻¹": 46}, "end": {"it_is": "an oxide ion", "its_anions": [{"atom": "O", "its_metals_(and_how_many_O_each_has)": "Zn at 2.10 Å (4 O), In at 2.11 Å (5 O), In at 2.16 Å (5 O), In at 2.22 Å (6 O)", "Bader_charge_e": -1.3}]}, "end_over_the_start_eV": {"r²SCAN": 0.34, "HSE06": 0.23, "DD-PBE0": 0.23, "HISS": 0.07, "HSE06, relaxed": 0.23}, "barrier_eV": {"r²SCAN": 0.65, "HSE06": 0.69, "DD-PBE0": 0.69, "HISS": 0.72, "HSE06, relaxed": 0.67}, "barrier's_range_across_methods": {"eV": 0.07, "percent_of_their_mean": 11}, "zero-point_change_eV": -0.01, "other_saddles_that_slow_it": [{"over_r²SCAN's_highest_eV": {"r²SCAN": -0.07, "HSE06": -0.2, "DD-PBE0": -0.19, "HISS": -0.35}, "imaginary_wavenumber_cm⁻¹": 65, "zero-point_change_eV": 0.05, "prefactor_THz": {"100 °C": 0.64, "250 °C": 0.84, "400 °C": 0.95}}], "rates": {"100 °C": {"prefactor_THz": 12.0, "log10_of_the_rate_per_second": {"r²SCAN": 3.9, "HSE06": 3.7, "DD-PBE0": 3.7, "HISS": 3.4, "HSE06, relaxed": 4.1}, "range_in_decades": 0.7}, "250 °C": {"prefactor_THz": 12.0, "log10_of_the_rate_per_second": {"r²SCAN": 6.3, "HSE06": 6.3, "DD-PBE0": 6.4, "HISS": 6.2, "HSE06, relaxed": 6.6}, "range_in_decades": 0.4}, "400 °C": {"prefactor_THz": 13.0, "log10_of_the_rate_per_second": {"r²SCAN": 7.6, "HSE06": 7.7, "DD-PBE0": 7.8, "HISS": 7.7, "HSE06, relaxed": 8.0}, "range_in_decades": 0.4}}, "notes": ["Its rates count the other saddle given too, while the barrier and the prefactor beside them are those of r²SCAN's highest alone. A height over it is from single points at both saddles, as the search left them, with spin tested only at a narrow gap. Relaxed HSE06 takes HSE06's."]}, {"hop": "the spare oxide ion moves on", "the_spare's_place_moves,_whichever_O_takes_it,_by_Å": 5.31, "saddles_on_the_way": 2, "film's_change": {"furthest_move": "O by 2.86 Å", "move_over_0.5_Å": "3 O, 2 In and 1 Zn", "bonds_broken": "8 In–O and 4 Zn–O", "bonds_made": "3 In–O and 5 Zn–O"}, "saddle": {"its_unstable_mode_moves_most": "O", "moving_O's_metals": "In at 2.07 Å (5 O), In at 2.12 Å (6 O)", "atoms_within_3.5_Å_of_the_moving_O_xyz": "O 0.00 0.00 0.00; In -0.09 2.04 -0.37; In -0.18 -1.08 1.82; O -0.30 -2.61 0.36; Zn -1.70 -1.85 -0.92; O -0.74 0.92 2.55; In 1.17 -2.30 -1.26; O -1.75 1.67 -1.55; O 1.94 -0.20 2.17; O -0.39 -1.60 -2.46; Zn 1.18 1.63 2.30; O 2.82 -1.04 -1.14; In -1.28 0.30 -2.98; Zn -2.63 0.76 1.79; Zn 3.14 -0.64 0.75; O 0.83 0.93 -3.06; O 1.46 2.87 0.83; Zn 2.62 0.50 -2.22", "imaginary_wavenumber_cm⁻¹": 85}, "end": {"it_is": "an oxide ion", "its_anions": [{"atom": "O", "its_metals_(and_how_many_O_each_has)": "Zn at 2.04 Å (4 O), Zn at 2.08 Å (5 O), In at 2.20 Å (5 O), In at 2.24 Å (6 O)", "Bader_charge_e": -1.28}]}, "end_over_the_start_eV": {"r²SCAN": 0.19, "HSE06": 0.06, "DD-PBE0": 0.07, "HISS": -0.18, "HSE06, relaxed": 0.07}, "barrier_eV": {"r²SCAN": 0.72, "HSE06": 0.7, "DD-PBE0": 0.7, "HISS": 0.58, "HSE06, relaxed": 0.7}, "barrier's_range_across_methods": {"eV": 0.14, "percent_of_their_mean": 20}, "zero-point_change_eV": 0.04, "rates": {"100 °C": {"prefactor_THz": 0.92, "log10_of_the_rate_per_second": {"r²SCAN": 2.3, "HSE06": 2.5, "DD-PBE0": 2.5, "HISS": 4.1, "HSE06, relaxed": 2.5}, "range_in_decades": 1.9}, "250 °C": {"prefactor_THz": 1.2, "log10_of_the_rate_per_second": {"r²SCAN": 5.2, "HSE06": 5.3, "DD-PBE0": 5.3, "HISS": 6.5, "HSE06, relaxed": 5.3}, "range_in_decades": 1.3}, "400 °C": {"prefactor_THz": 1.3, "log10_of_the_rate_per_second": {"r²SCAN": 6.8, "HSE06": 6.9, "DD-PBE0": 6.9, "HISS": 7.8, "HSE06, relaxed": 6.9}, "range_in_decades": 1.0}}}], "barriers_of_the_other_hops_that_were_found,_in_r²SCAN_at_the_lower_cutoff_eV": [0.98, 0.99, 1.04], "notes": ["In r²SCAN, another charge's lowest form lies under the top of every hop that was found, so it may sooner change its charge. Doing so in place may take more."]}, {"charge": "0", "start": {"it_is": "a peroxide ion", "bonds": ["O–O at 1.473 Å"], "its_anions": [{"atom": "O", "its_metals_(and_how_many_O_each_has)": "Zn at 2.13 Å (4 O), In at 2.19 Å (6 O)", "Bader_charge_e": -0.7}, {"atom": "O", "its_metals_(and_how_many_O_each_has)": "Zn at 1.96 Å (4 O), In at 2.19 Å (5 O), Zn at 2.36 Å (5 O)", "Bader_charge_e": -0.73}]}, "other_charges'_lowest_forms,_with_electrons_at_the_conduction_edge": {"−1": {"away_Å": 5.0, "over_this_start,_with_that_move_but_no_barrier_eV": {"r²SCAN": -0.59, "HSE06": -0.23, "DD-PBE0": -0.52, "HISS": -0.37, "HSE06, relaxed": -0.32}}, "−2": {"away_Å": 5.1, "over_this_start,_with_that_move_but_no_barrier_eV": {"r²SCAN": -1.13, "HSE06": -1.36, "DD-PBE0": -1.96, "HISS": -2.07, "HSE06, relaxed": -1.4}}}, "search": "36 relaxations at neighbouring places, 14 NEBs and 18 saddles, some of which may be the same", "hops": [{"hop": "the O–O bond passes to another pair of O", "saddles_on_the_way": 2, "film's_change": {"furthest_move": "O by 2.08 Å", "move_over_0.5_Å": "5 O, 1 Zn and 1 In", "bonds_broken": "5 In–O and 1 Zn–O", "bonds_made": "3 In–O and 2 Zn–O"}, "saddle": {"its_unstable_mode_moves_most": "O", "bonds": ["O–O at 1.946 Å", "O–O at 2.002 Å"], "its_anions": [{"atom": "O", "its_metals_(and_how_many_O_each_has)": "Zn at 2.05 Å (4 O), Zn at 2.07 Å (4 O), Zn at 2.10 Å (5 O), Zn at 2.19 Å (5 O)", "Bader_charge_e": -1.03}, {"atom": "O", "its_metals_(and_how_many_O_each_has)": "Zn at 2.00 Å (5 O), In at 2.16 Å (5 O)", "Bader_charge_e": -0.68}, {"atom": "O", "its_metals_(and_how_many_O_each_has)": "Zn at 1.97 Å (4 O), In at 2.17 Å (6 O), In at 2.20 Å (5 O)", "Bader_charge_e": -1.03}], "moving_O's_metals": "Zn at 2.00 Å (5 O), In at 2.16 Å (5 O)", "atoms_within_3.5_Å_of_the_moving_O_xyz": "O 0.00 0.00 0.00; O 0.45 -1.30 -1.38; Zn 1.35 -1.38 0.51; O 0.25 1.43 1.38; In -2.07 -0.54 -0.23; Zn 0.88 0.45 -2.38; O -2.23 1.62 -0.14; O 2.80 0.01 0.41; In -0.51 2.88 -0.06; O 0.82 -1.54 2.36; O 0.47 2.30 -1.96; In 2.38 1.41 1.93; Zn -0.99 -2.31 2.33; O -2.34 -2.42 0.83; Zn -0.90 -1.68 -2.91; O -2.52 -1.28 -2.05", "imaginary_wavenumber_cm⁻¹": 294}, "end": {"it_is": "a peroxide ion", "bonds": ["O–O at 1.498 Å"], "its_anions": [{"atom": "O", "its_metals_(and_how_many_O_each_has)": "Zn at 2.07 Å (4 O), Zn at 2.09 Å (4 O), Zn at 2.17 Å (5 O), Zn at 2.44 Å (5 O)", "Bader_charge_e": -0.74}, {"atom": "O", "its_metals_(and_how_many_O_each_has)": "Zn at 1.95 Å (5 O), In at 2.14 Å (5 O)", "Bader_charge_e": -0.69}]}, "end_over_the_start_eV": {"r²SCAN": 0.52, "HSE06": 0.47, "DD-PBE0": 0.48, "HISS": 0.48, "HSE06, relaxed": 0.44}, "barrier_eV": {"r²SCAN": 1.11, "HSE06": 1.56, "DD-PBE0": 1.57, "HISS": 1.96, "HSE06, relaxed": 1.56}, "barrier's_range_across_methods": {"eV": 0.85, "percent_of_their_mean": 55}, "zero-point_change_eV": -0.06, "rates": {"100 °C": {"prefactor_THz": 45.0, "log10_of_the_rate_per_second": {"r²SCAN": -1.3, "HSE06": -7.5, "DD-PBE0": -7.6, "HISS": -12.8, "HSE06, relaxed": -7.4}, "range_in_decades": 11.5}, "250 °C": {"prefactor_THz": 36.0, "log10_of_the_rate_per_second": {"r²SCAN": 2.9, "HSE06": -1.5, "DD-PBE0": -1.6, "HISS": -5.4, "HSE06, relaxed": -1.4}, "range_in_decades": 8.2}, "400 °C": {"prefactor_THz": 32.0, "log10_of_the_rate_per_second": {"r²SCAN": 5.2, "HSE06": 1.8, "DD-PBE0": 1.7, "HISS": -1.2, "HSE06, relaxed": 1.8}, "range_in_decades": 6.4}}}], "barriers_of_the_other_hops_that_were_found,_in_r²SCAN_at_the_lower_cutoff_eV": [1.3, 1.32, 1.45, 1.59, 1.6, 1.85], "notes": ["r²SCAN's search found a way at about 1.00 eV on which its charge or spin doesn't stay in place, and which isn't counted.", "In r²SCAN, HSE06, DD-PBE0, HISS and relaxed HSE06, another charge's lowest form lies under the top of every hop that was found, so it may sooner change its charge in a film that has free electrons. Doing so in place may take more."]}], "note_on_the_runs": "A run of rough relaxations has up to four, with the time of all and the steps of the longest.", "run_times": ["rough r²SCAN relaxations of a search, in our DFT code, 15 runs (163 atoms): 191 to 1,999 s each on 4 vCPUs (AMD EPYC, Intel Xeon).", "rough r²SCAN bands, with their saddles and descents, in our DFT code, 28 runs (163 atoms): 391 to 5,038 s each on 4 vCPUs (AMD EPYC, Intel Xeon).", "r²SCAN saddle search and single point, in our DFT code, 3 runs (163 atoms): 262 to 1,070 s each on 8 vCPUs (AMD EPYC, Intel Xeon).", "single points in HSE06, DD-PBE0, HISS, with the search for lower states, in our DFT code, 6 runs (163 atoms): 596 to 1,373 s each on 16 vCPUs (AMD EPYC, Intel Xeon).", "HSE06 saddle search and single point, in our DFT code, 3 runs (163 atoms): 781 to 1,350 s each on 16 vCPUs (AMD EPYC).", "r²SCAN relaxation and single point, in our DFT code, 3 runs (163 atoms): 199 to 487 s each on 8 vCPUs (AMD EPYC, Intel Xeon).", "HSE06 relaxation and single point, in our DFT code, 3 runs (163 atoms): 482 to 719 s each on 16 vCPUs (AMD EPYC, Intel Xeon).", "the whole cell's rough r²SCAN force constants, by finite differences, in our DFT code, 5 runs (163 atoms): 10,085 to 22,865 s each on 4 vCPUs (AMD EPYC, Intel Xeon).", "the whole cell's rough r²SCAN force constants, by finite differences, in our DFT code (163 atoms): 267 s on one H100.", "single points in r²SCAN, HSE06, DD-PBE0, HISS, with the search for lower states, in our DFT code, 2 runs (163 atoms): 38 to 77 s each on one H100."]}